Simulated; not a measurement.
{"title": "Diffusion of Zn through IrSi, as an interstitial", "series": ["Guests in IrSi, between the sites", "Zn in silicides, between the sites"], "method": "Plane-wave PAW DFT in our DFT code, in a neutral periodic cell of the ideal crystal, of fixed size, at 0 K, with no zero-point energy or spin–orbit coupling. The learned potential PET-OMat-S 1.0 proposed starting structures, and gives none of the values. r²SCAN relaxed them with quicker settings: a 2×2×2 k-mesh, a smearing of 0.2 eV, coarser grids, larger cores for a host's late metals, and plane waves that fade out around 390 eV. r²SCAN's energies are single points at those structures, on a 6×6×5 mesh (interpolated from a coarser one) with that cutoff at 570 eV and a search for lower electronic and magnetic states, and are extrapolated from a smearing of 0.1 eV to none. PBEsol, RPBE and optB86b-vdW gave single points on the coarse mesh, with spin only where r²SCAN has moments and with those structures stretched to each one's own lattice, and take r²SCAN's correction for the mesh.", "search": "The potential found 12 forms and tried 49 paths between them. r²SCAN then made 18 relaxations, screened the saddles that could matter by single points, and made 8 climbing-image elastic bands, from bent starts. No saddle's vibrations were calculated. The search lets the guest push out a host atom that stays near, but adds no other defect to the ideal crystal. This is diffusion through the perfect lattice, while in a real film grain boundaries are often much faster.", "definitions": "The migration barrier is the highest saddle of the lowest path found on which the guest can travel without end, over the defect's lowest form. The highest saddle over the guest's own element is the solution energy plus the barrier. The guest comes from hexagonal close-packed Zn. A relaxation volume is by how much the defect would swell the crystal at a fixed shape (which the bulk modulus also assumes), and directions are on the conventional cell's three axes.", "known_errors": "Interstitials' barriers in compounds haven't been checked against measurements. In tests, a final mesh 1.6 times as dense moved 9 barriers by 0.01 eV on average (0.4% of their size, and 0.03 eV at most), and 21 vacancies' formation energies by 0.03 eV on average (1.4% of their size, and 0.13 eV at most). Cells of twice the size moved 14 barriers by 0.09 eV on average (3.0% of their size, and 0.39 eV at most), and 12 vacancies' formation energies by 0.07 eV on average (2.3% of their size, and 0.29 eV at most). VASP in our DFT code's place moved 7 barriers by 0.01 eV on average (0.3% of their size, and 0.02 eV at most), and 4 vacancies' formation energies by 0.01 eV on average (0.3% of their size, and 0.02 eV at most). The search can miss a lower path or form. Of 53 routes that a test searched again, twice as hard and with other potentials, 4 ended with a saddle or a resting form over 0.1 eV lower, and 2 with one that much higher, by up to 23% of the barrier. ", "host": {"name": "IrSi", "structure": "MnP type", "space_group": "Pnma (62)", "r²SCAN lattice constants, Å": [5.54, 3.259, 6.265], "r²SCAN bulk modulus, GPa": 242, "supercell": "96 sites, at least 11.61 Å from their images", "formation energy, eV per atom": {"r²SCAN": -0.73, "PBEsol": -0.73, "RPBE": -0.66, "optB86b-vdW": -0.65}, "r²SCAN mean Bader charges, e": {"Ir": -1.32, "Si": 1.32}, "r²SCAN chemical potentials, in eV from the pure elements'": {"Ir-rich": {"Ir": 0.0, "Si": -1.46}, "Si-rich": {"Ir": -1.46, "Si": 0.0}}}, "values": {"migration barrier, eV": {"r²SCAN": 0.4, "PBEsol": 0.27, "RPBE": 0.27, "optB86b-vdW": 0.37}, "solution energy, eV": {"r²SCAN": 2.09, "PBEsol": 2.2, "RPBE": 2.15, "optB86b-vdW": 2.06}, "highest saddle over the guest's own element, eV": {"r²SCAN": 2.49, "PBEsol": 2.47, "RPBE": 2.42, "optB86b-vdW": 2.42}, "directions": "That barrier is for travel along [0 1 0] or any equivalent.", "migration barrier within the (1 0 0) plane or any equivalent, eV": {"r²SCAN": 0.92, "PBEsol": 0.87, "RPBE": 0.79, "optB86b-vdW": 0.85}, "migration barrier in all three dimensions, eV": {"r²SCAN": 1.26, "PBEsol": 1.17, "RPBE": 1.07, "optB86b-vdW": 1.2}, "agreement": "r²SCAN, PBEsol, RPBE and optB86b-vdW put the migration barrier from 0.27 to 0.40 eV, a spread of 32% of r²SCAN's value."}, "rates": {"about": "Each is log₁₀ of a rate in s⁻¹, as ν exp(−E/kT) with that functional's energy. ν is 2.3 THz, the frequency in a sine-shaped well of the limiting hop's r²SCAN height, length and mass. That leaves out the entropy and the number of equivalent hops, which can add two or more decades, and an error of 0.1 eV is 0.75 decades at 400 °C. Where the barrier is under a few kT, this law doesn't hold.", "one interstitial's passages over the highest saddle": {"100 °C": {"r²SCAN": 7.0, "PBEsol": 8.7, "RPBE": 8.7, "optB86b-vdW": 7.4}, "400 °C": {"r²SCAN": 9.4, "PBEsol": 10.3, "RPBE": 10.4, "optB86b-vdW": 9.6}, "800 °C": {"r²SCAN": 10.5, "PBEsol": 11.1, "RPBE": 11.1, "optB86b-vdW": 10.7}}}, "the lowest form, in r²SCAN": {"form": "The guest lies off the sites, 1.94 Å from the nearest.", "guest's nearest atoms' distances, Å": {"Si": [2.27, 2.27, 2.33, 2.41], "Ir": [2.49, 2.49, 2.51, 2.51, 2.54, 2.66]}, "guest's Bader charge, e": 0.27, "guest's Bader volume, Å³": 8.9, "guest's moment, μB": 0.0, "relaxation volume, Å³": 14.5, "atoms around the guest (x y z from it, Å)": "Si 0.26 1.91 -1.19; Si 0.26 -1.91 -1.20; Si -0.69 0.00 2.22; Si 2.41 0.00 -0.09; Ir -1.57 -1.81 0.69; Ir -1.57 1.81 0.69; Ir 1.24 1.83 1.20; Ir 1.24 -1.83 1.20; Ir -1.62 0.00 -1.96; Ir 1.15 0.00 -2.40; Si -3.31 0.00 -0.21"}, "the highest saddle, in r²SCAN": {"on a hop in which": "an atom of Si moves 1.93 Å and the guest moves 1.86 Å", "guest's nearest atoms' distances, Å": {"Si": [2.32, 2.4, 2.72, 2.94, 3.02], "Ir": [2.41, 2.42, 2.57, 2.59]}, "guest's Bader charge, e": 0.4, "guest's Bader volume, Å³": 10.7, "guest's moment, μB": 0.0, "relaxation volume, Å³": 15.3, "atoms around the guest (x y z from it, Å)": "Si -0.17 -0.71 -2.21; Si 2.16 0.93 0.49; Ir 1.02 -0.89 2.00; Ir -1.89 -0.78 1.31; Ir -1.79 1.05 -1.51; Ir 1.00 1.28 -2.01; Si -0.04 2.69 -0.43; Si -0.73 0.87 2.71; Si 1.94 -2.30 0.26; Ir -1.80 2.41 1.21; Ir -1.74 -2.40 -1.48; Ir 0.98 2.63 1.78; Ir 1.04 -2.63 -1.98"}, "path": {"about": "Energies here are r²SCAN's with the quicker settings, over form A, which is the lowest with the final ones. These hops can be repeated without end, and each round advances the guest by 3.26 Å along [0 1 0] on average.", "forms": {"A": {"energy, eV": 0.0, "form": "The guest lies off the sites, 1.94 Å from the nearest."}, "B": {"energy, eV": 0.15, "form": "The guest is on a site of Si, 0.22 Å from its centre. An atom of Si lies off the sites, 2.28 Å from the guest."}}, "hops": [{"from": "A", "to": "B", "in which": "an atom of Si moves 1.93 Å and the guest moves 1.86 Å", "top, eV": 0.38}, {"from": "B", "to": "A", "in which": "an atom of Si moves 1.93 Å and the guest moves 1.86 Å", "top, eV": 0.38}]}, "run_times": ["r²SCAN relaxation of the perfect supercell, in our DFT code (96 atoms): 40 s on 16 vCPUs (AMD EPYC).", "r²SCAN single points at the full cutoff, on the fine mesh with a search for lower electronic states, and on the coarse mesh, in our DFT code, 6 runs (96 to 97 atoms): 29 to 37 s each on one H100.", "single points in PBEsol, RPBE, optB86b-vdW, in our DFT code, 2 runs (96 to 97 atoms): 12 to 25 s each on one H100.", "relaxations of a reference crystal or molecule in each functional, in our DFT code, 8 runs (1 to 8 atoms): 8 to 105 s each on 8 vCPUs (AMD EPYC, Intel Xeon).", "a search for forms and paths with the learned potential PET-OMat-S 1.0, which only proposes structures (97 atoms): 570 s on 8 vCPUs (Intel Xeon).", "a stretch of the search for the lowest path, which is many r²SCAN relaxations and elastic bands, in our DFT code (97 atoms): 203 s on one H100."]}